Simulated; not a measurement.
{"series": "Reactions with CH3CH(CH3)OH in the gas: protolysis, by its H–CH3CH(CH3)O, at a precursor's dmap", "what_changes": "the precursor, which may be a fragment of one or the product of its earlier exchanges, and may never have been made", "about": "These values are gathered from the members' own records, and the series may have further members that aren't given here. A pair of members is compared in the methods that have both. The methods disagree on it if two put it in opposite orders, each by more than any stated margin, and it's otherwise too close to tell if one is within that margin. Signs are counted likewise. A percentage is null where the mean size is within the margin. Agreement between methods doesn't show that they're right.", "quantities": [{"quantity": "the reaction's enthalpy at 298 K, in kJ/mol", "methods_and_checks": ["Single points in def2-TZVPD in PySCF, on ωB97X-D3(BJ) structures (or in a few cases ωB97X-V's) that the learned potential OrbMol-v2 proposed, with harmonic thermal terms. Each is one reaction of free molecules in the gas, which was listed by rule, and the pair may react faster in another way. Against measurements on small molecules, ωB97M-V missed three of our five marks. Its reaction enthalpies are off by 7 kJ/mol on average (8%) in 27 cases with no transition metal, which passed, and by 20 (24%) in 14 with one, which missed. Its 16 rates of abstraction are off threefold on average, which passed. Its 12 other rates are off twentyfold, and their changes between like cases by 106%, which missed. The worst are its only two of transition metals: Ti(NMe2)4 with NH3 is ten million times too slow, for no known reason, and Fe(CO)4 with H2, which changes spin, 20,000 times too fast. Its 20 activation energies are off by 7 kJ/mol (42%), which missed. In that order CCSD(T), which lacks that Ti case, is off by 6%, 16%, elevenfold, eightfold and 21%. Four more cases have no calculated rate. Nearly all the rates are of silanes and germanes, and none is of Mo, W, Ru, Rh or Ir, nor of an exchange between centres, a silylation, an addition to an oxo or a transfer of O."], "members": [{"member": "Cu(dmap)2 + CH3CH(CH3)OH → Cu(CH3CH(CH3)O)(dmap) + Hdmap (dmap is 1-dimethylamino-2-propoxide, C5H12NO)", "note": "Its own record has doubts.", "ωB97M-V": 87.1, "PW6B95-D3(BJ)": 82.5, "PBE0-D3(BJ)": 80.8, "r²SCAN-D4": 83.1}, {"member": "Ni(dmap)2 + CH3CH(CH3)OH → Ni(CH3CH(CH3)O)(dmap) + Hdmap (dmap is 1-dimethylamino-2-propoxide, C5H12NO) (Ni(CH3CH(CH3)O)(dmap) as a triplet)", "note": "Its own record has doubts.", "ωB97M-V": 82.7, "PW6B95-D3(BJ)": 77.9, "PBE0-D3(BJ)": 68.6, "r²SCAN-D4": 85.1}], "agreement": {"margin": 4.0, "all methods": {"on_each_member's_sign": {"agree": 2, "disagree": 0}, "on_each_pair's_order": {"agree": 0, "disagree": 0, "too_close_to_tell": 1}}, "PW6B95-D3(BJ) against ωB97M-V": {"on_each_member's_sign": {"agree": 2, "disagree": 0}, "on_each_pair's_order": {"agree": 1, "disagree": 0}, "mean_difference": -4.7, "mean_absolute_difference_as_percent_of_the_mean_size": 5.5, "mean_absolute_difference_in_changes_between_members_as_percent_of_their_mean_size": 4.5}, "PBE0-D3(BJ) against ωB97M-V": {"on_each_member's_sign": {"agree": 2, "disagree": 0}, "on_each_pair's_order": {"agree": 1, "disagree": 0}, "mean_difference": -10.2, "mean_absolute_difference_as_percent_of_the_mean_size": 12.0, "mean_absolute_difference_in_changes_between_members_as_percent_of_their_mean_size": 177.3}, "r²SCAN-D4 against ωB97M-V": {"on_each_member's_sign": {"agree": 2, "disagree": 0}, "on_each_pair's_order": {"agree": 0, "disagree": 0, "too_close_to_tell": 1}, "mean_difference": -0.8, "mean_absolute_difference_as_percent_of_the_mean_size": 3.8, "mean_absolute_difference_in_changes_between_members_as_percent_of_their_mean_size": 145.5}}}, {"quantity": "the enthalpy of the fastest path's highest saddle over the free reactants at 298 K, in kJ/mol", "methods_and_checks": ["Single points in def2-TZVPD in PySCF, on ωB97X-D3(BJ) structures (or in a few cases ωB97X-V's) that the learned potential OrbMol-v2 proposed, with harmonic thermal terms. Each is one reaction of free molecules in the gas, which was listed by rule, and the pair may react faster in another way. Against measurements on small molecules, ωB97M-V missed three of our five marks. Its reaction enthalpies are off by 7 kJ/mol on average (8%) in 27 cases with no transition metal, which passed, and by 20 (24%) in 14 with one, which missed. Its 16 rates of abstraction are off threefold on average, which passed. Its 12 other rates are off twentyfold, and their changes between like cases by 106%, which missed. The worst are its only two of transition metals: Ti(NMe2)4 with NH3 is ten million times too slow, for no known reason, and Fe(CO)4 with H2, which changes spin, 20,000 times too fast. Its 20 activation energies are off by 7 kJ/mol (42%), which missed. In that order CCSD(T), which lacks that Ti case, is off by 6%, 16%, elevenfold, eightfold and 21%. Four more cases have no calculated rate. Nearly all the rates are of silanes and germanes, and none is of Mo, W, Ru, Rh or Ir, nor of an exchange between centres, a silylation, an addition to an oxo or a transfer of O."], "members": [{"member": "Cu(dmap)2 + CH3CH(CH3)OH → Cu(CH3CH(CH3)O)(dmap) + Hdmap (dmap is 1-dimethylamino-2-propoxide, C5H12NO)", "note": "Its own record has doubts.", "ωB97M-V": -14.2, "PW6B95-D3(BJ)": -9.9, "PBE0-D3(BJ)": -13.5, "r²SCAN-D4": -15.6}, {"member": "Ni(dmap)2 + CH3CH(CH3)OH → Ni(CH3CH(CH3)O)(dmap) + Hdmap (dmap is 1-dimethylamino-2-propoxide, C5H12NO) (Ni(CH3CH(CH3)O)(dmap) as a triplet)", "note": "Its own record has doubts.", "ωB97M-V": -42.6, "PW6B95-D3(BJ)": -33.0, "PBE0-D3(BJ)": -45.3, "r²SCAN-D4": -33.5}], "agreement": {"margin": 4.0, "all methods": {"on_each_member's_sign": {"agree": 2, "disagree": 0}, "on_each_pair's_order": {"agree": 1, "disagree": 0}}, "PW6B95-D3(BJ) against ωB97M-V": {"on_each_member's_sign": {"agree": 2, "disagree": 0}, "on_each_pair's_order": {"agree": 1, "disagree": 0}, "mean_difference": 6.95, "mean_absolute_difference_as_percent_of_the_mean_size": 24.5, "mean_absolute_difference_in_changes_between_members_as_percent_of_their_mean_size": 18.7}, "PBE0-D3(BJ) against ωB97M-V": {"on_each_member's_sign": {"agree": 2, "disagree": 0}, "on_each_pair's_order": {"agree": 1, "disagree": 0}, "mean_difference": -1.0, "mean_absolute_difference_as_percent_of_the_mean_size": 6.0, "mean_absolute_difference_in_changes_between_members_as_percent_of_their_mean_size": 12.0}, "r²SCAN-D4 against ωB97M-V": {"on_each_member's_sign": {"agree": 2, "disagree": 0}, "on_each_pair's_order": {"agree": 1, "disagree": 0}, "mean_difference": 3.85, "mean_absolute_difference_as_percent_of_the_mean_size": 18.5, "mean_absolute_difference_in_changes_between_members_as_percent_of_their_mean_size": 37.0}}}]}